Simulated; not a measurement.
{"capacitor": "A film of wurtzite Al₀.₆₇Sc₀.₃₃N (0001), 8 cation planes thick, at the polar bulk's lattice, between Si-ended CoSi₂(111) electrodes, polarised upwards, with one N vacancy in the outermost layer at the bottom face", "model": "It's a periodic stack at 0 K, which starts as one domain with abrupt, coherent interfaces, though the search may move their outermost anions. One slab of the electrode joins the film's top to the next image's bottom, which shorts the capacitor. The cell's area is 82.9 Å², each plane has 9 of the film's cations, and the electrodes are strained onto it. The alloy is one ordered arrangement, with the same composition in every layer, and its rarer cations in zigzag chains of neighbours across the film, so its gap can differ from a random alloy's. Unless a change is named, the film starts stoichiometric, in whole bilayers. Polarisation is counted from the flat, layered form's, so it points to the metal-polar face.", "method": "Plane-wave PAW DFT in VASP 6.6.1 at 520 eV, with 2 irreducible k-points, Gaussian smearing of 0.15 eV and no spin. For each face the learned potential PET-MAD proposed structures, from a basin-hopping search of the registry and the outermost atoms' places, at one orientation of the electrode. Where it found several low ones, they were ranked by three DFT steps each, in a film of 6 cation planes whose middle was held as in the bulk. The whole stack's atoms and its third cell vector were then relaxed in r²SCAN+rVV10, with PET-MAD proposing the steps. Every other method is a single point on that structure. In that relaxed stack PET-MAD tried 9 anions to take. After three DFT steps its best starts had 0.11 eV, 0.00 eV and 0.11 eV (from the unrelaxed site) over the one that was relaxed in r²SCAN+rVV10, as a neutral cell. The defect repeats every 83 Å² (1.2×10¹⁴ cm⁻²), with its nearest image 9.8 Å away. A defect can trade electrons with the electrodes, and a charged one is then a sheet of charge, which can cost more than a dilute one would. The N goes to N₂ at 0 K, with no zero-point energy or correction of the molecule's binding. Where atoms took each other's sites, the defect is given where it ended. The emptied site is carried with the cation planes beside it. The bands' shifts are those of the electrostatic potential at the cations. A barrier is the distance from the Fermi level to the film's band edge, extrapolated to its outermost cations along the straight line of the electrostatic potential at its middle's atoms, whose slope is the field. In a polar (001) fluorite that line is fitted with a tail from each face, which falls to 31% a plane, so its field is the one that the middle would have without the faces' distortions. r²SCAN+rVV10's edges are those of a crystal that repeats the film's middle, on a Γ-centred mesh and without spin–orbit coupling. A layer's offset is null where it lacks a fifth or more of the bulk's anions.", "known_errors": "These energies have no measured values to be checked against. Faces of nearly the same energy can have very different barriers, and the search can miss a lower one. Between HfO₂, Hf₀.₅Zr₀.₅O₂ and ZrO₂ on one electrode, beyond the usual shift between those films, 30% of the barriers differed by over 0.25 eV (14% of their mean), and the worst by 2.5 eV, which can reverse the change on switching. So such a difference may come from the face that was found, and not from the film or electrode.", "numerical_checks": "The relaxation took 6 DFT points, and left a largest force of 0.022 eV/Å. A single point with spin ended with no moment over 0.05 µB.", "the_film's_bulk": {"lattice": "stress-free", "atoms_in_its_cell": 12, "that_cell's_r²SCAN+rVV10_edges_A": [5.636, 5.657, 4.96], "angles_deg": [90.0, 90.0, 119.9], "gaps_eV": {"r²SCAN+rVV10": 3.28, "PBEsol": 2.8, "LDA": 2.75, "RPBE": 2.94, "TASK": 3.93, "HSE06": 4.2}, "the_polar_phase's_r²SCAN+rVV10_polarisation_across_the_film_uC_per_cm2": 106.3, "its_PBEsol_optical_permittivity": 5.7}, "the_electrodes": {"crystal": "fluorite-type CoSi₂", "face": "Si-ended CoSi₂(111)", "r²SCAN+rVV10_bulk_a_b_c_A": [5.307, 5.307, 5.307], "principal_strains_to_fit_the_film_percent": [-1.2, -1.7], "atomic_planes": 9, "atoms_in_its_first_plane": {"Si": 7}}, "energy_to_make_it_eV": {"r²SCAN+rVV10": 2.9, "PBEsol": 2.55, "LDA": 3.05, "RPBE": 1.81, "the_methods_agree_in_sign": "yes", "PBEsol_on_a_finer_k-mesh": 2.52}, "without_the_defect": {"outcome": "It stays polar, with 101% of the bulk's polarisation across its middle.", "r²SCAN+rVV10_barriers_at_the_bottom_and_top_eV": {"for_electrons": [0.98, 1.15], "for_holes": [2.34, 2.17]}, "r²SCAN+rVV10_upward_field_MV_per_cm": 1.0}, "r²SCAN+rVV10_surroundings": {"the_emptied_site": {"height_above_the_bottom_cation_plane_A": -0.46, "its_nearest_atoms_before_A": "Al 1.83; Al 1.87; Sc 2.02; Co 2.11; N 2.82; Si 2.82; Si 2.85; N 2.94", "and_after_A": "Sc 1.71; Al 1.71; Al 1.84; N 2.34; Co 2.46; Si 2.64; Si 2.71; N 2.90"}, "electrons_that_the_electrode's_own_atoms_gain_at_the_bottom_and_top_by_Bader": [0.49, -0.1], "cation_planes_from_the_bottom": {"height_A": [0.0, 2.5, 5.0, 7.48, 9.96, 12.44, 14.91, 17.43], "cations'_offset_above_their_layer's_anions_A": [0.5, 0.51, 0.51, 0.51, 0.51, 0.5, 0.5, 0.55], "that_offset_in_the_bulk_A": [0.5, 0.5, 0.5, 0.5, 0.5, 0.5, 0.5, 0.5], "states_at_the_Fermi_level_per_eV_and_cation": [0.018, 0.0015, 0.00019, 3.8e-05, 8.3e-05, 0.00056, 0.0035, 0.032], "cations'_mean_Bader_charge_e": [2.05, 2.23, 2.23, 2.23, 2.23, 2.23, 2.23, 2.15], "that_offset_without_the_defect_A": [0.49, 0.52, 0.51, 0.51, 0.51, 0.51, 0.5, 0.55], "the_defect's_shift_of_the_bands_against_the_Fermi_level_eV": [-0.01, 0.11, 0.09, 0.07, 0.06, 0.06, 0.04, 0.02]}}, "r²SCAN+rVV10_structure": {"formula": "Al48N71Sc24Si42Co21", "cell_A": [[0.0, 9.81, 0.0], [-8.455, 4.905, 0.0], [-3.426, -1.092, 29.531]], "only_these_atoms_are_printed": "those within 4.5 Å of the defect", "the_emptied_site_x_y_z_A": [-3.93, 3.19, -0.46], "atoms_x_y_z_A": "Si -5.48 5.44 -3.78; Si -2.03 4.81 -3.55; Si -4.39 11.81 -3.49; Co -2.65 10.43 -3.41; Co -3.97 4.06 -2.76; Co -6.39 10.98 -2.63; Si -2.16 2.58 -2.33; Si -3.69 6.30 -2.27; Si -4.42 9.66 -2.27; Si -6.07 13.21 -2.10; N -6.60 11.87 -0.74; N -1.73 2.38 -0.61; N -3.81 6.57 -0.51; N -0.31 5.01 -0.45; N -3.98 9.70 -0.44; Sc -2.92 4.55 -0.23; Sc -6.17 9.77 -0.17; Al -0.19 3.20 0.03; Al -5.58 6.46 0.14; Al -3.23 11.42 0.17; N -6.27 4.77 0.21; Al -5.44 12.93 0.35; N -2.88 11.38 2.01; N -3.00 4.82 2.05; N -5.60 12.82 2.19; Sc -6.54 4.88 2.39; Sc -3.94 9.67 2.47; Al -3.78 6.54 2.50; Al -1.07 1.60 2.53; Al -3.80 3.13 2.59; Al -6.73 11.45 2.59"}, "notes_on_the_results": {"doubts": ["In this stack, the bottom electrode's plane 3, counted from the film, slid over the next by 0.3 Å, out of its crystal's stacking.", "In the capacitor that it's compared with, the bottom electrode's plane 3, counted from the film, slid over the next by 0.3 Å, out of its crystal's stacking."]}, "run_times": ["r²SCAN+rVV10 relaxation of the film's bulk crystal in VASP (12 atoms): 1,844 s on 32 vCPUs (AMD EPYC).", "r²SCAN+rVV10, PBEsol, LDA, RPBE, TASK band edges of the film's bulk crystal in VASP (12 atoms): 82 s on 32 vCPUs (Intel Xeon).", "HSE06 band edges of the film's bulk crystal in VASP (12 atoms): 927 s on 32 vCPUs (AMD EPYC).", "r²SCAN+rVV10 Berry phases and PBEsol optical permittivity of the film's bulk crystal in VASP (12 atoms): 672 s on 32 vCPUs (AMD EPYC).", "r²SCAN+rVV10 relaxation of an electrode's bulk crystal in VASP (12 atoms): 708 s on 16 vCPUs (AMD EPYC).", "r²SCAN+rVV10 relaxation and single points of a molecule in VASP (2 atoms): 178 s on 16 vCPUs (AMD EPYC).", "search for an interface's structure with the learned potential PET-MAD, 2 runs (135 atoms): 779 to 955 s each on 32 vCPUs (AMD EPYC).", "first relaxation of a capacitor with the learned potential PET-MAD, 8 runs (171 to 207 atoms): 20 to 37 s each on 8 vCPUs (AMD EPYC, Intel Xeon).", "r²SCAN+rVV10 relaxation of a capacitor in VASP, with steps from PET-MAD, 12 runs (171 to 207 atoms): 1,921 to 5,567 s each on 32 vCPUs (AMD EPYC, Intel Xeon).", "search for a defect's site with the learned potential PET-MAD, 2 runs (207 atoms): 89 to 96 s each on 32 vCPUs (Intel Xeon).", "r²SCAN+rVV10 single point of a capacitor in VASP, with Bader charges by critic2, 2 runs (206 to 207 atoms): 1,319 to 1,408 s each on 32 vCPUs (Intel Xeon).", "PBEsol, LDA, RPBE single points of a capacitor in VASP, 2 runs (206 to 207 atoms): 1,441 to 1,740 s each on 32 vCPUs (AMD EPYC).", "PBEsol single point of a capacitor in VASP, 2 runs (206 to 207 atoms): 937 to 1,492 s each on 32 vCPUs (AMD EPYC, Intel Xeon).", "r²SCAN+rVV10 single point of a capacitor with spin in VASP, 2 runs (206 to 207 atoms): 2,316 to 3,390 s each on 32 vCPUs (Intel Xeon).", "single points of a capacitor in VASP, with no result: 2,444 s on 32 vCPUs (AMD EPYC).", "r²SCAN+rVV10 band edges and Berry phase of a crystal that repeats the film's middle in VASP (12 atoms): 71 s on 32 vCPUs (Intel Xeon)."]}